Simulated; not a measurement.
{"material": "Pbcn Mo₂C(101) on Fm-3m Rb₂TeCl₆(111)", "family": "metals on semiconductors and insulators", "design": {"substrate": "Rb2TeCl6", "film": "Mo2C", "fit": 1}, "method": "One abrupt interface between two stoichiometric slabs in vacuum, at 0 K, with the film strained to the substrate. Indices are on the axes of each space group's standard setting. Each crystal was relaxed beforehand in r²SCAN+rVV10 in VASP. The learned potential PET-MAD ranked its faces and endings, and with D3 chose the arrangement, and but for magnetic metals and some other magnets set the film's thinning and inner displacements and each slab's far face, which DFT holds as they are. r²SCAN+rVV10 in our DFT code (PAW, 480 eV, dipole correction) relaxed up to 6 Å on each side of the interface, and the same atoms of each slab alone, for up to three pairs of endings. The values are those of the pair with the highest work of separation less the cost of its two cuts, which is the potential's less what the bare slabs gain in DFT. Band edges are those of the unstrained bulk crystals in HSE06, plus any spin–orbit shift from r²SCAN in VASP, lined up by the atoms' potentials in each slab's middle, and followed to the interface along any field there.", "check_against_measurements": {"summary": "The barriers were compared with published measurements on 249 pairs, whatever face was measured and with a pair's two barriers related by its measured gap, and were 0.45 eV off for electrons and 0.53 for holes (root mean square), with the largest misses on wide gaps. Their differences between two substrates under one metal beat predicting none, though for electrons only narrowly without the gaps of over 5 eV, but those between two metals on one substrate didn't: they were 0.44 eV off against 0.38, though 70% of those measured at 0.2 eV or more had the right sign. The works were compared with those of 62 pairs, mostly from liquid drops on ceramics or glass and then raised by 28% (the median by which the solid metals' calculated surface energies exceed their liquids' measured surface tensions), and were 0.76 J/m² too high on average, most of all on nitrides, SiC and diamond, and their differences were worse than predicting none (1.04 against 0.54 J/m²). The dipole is unchecked. Where two metals' barriers were calculated to differ by 0.65 eV or more, the measured difference was typically a third of that, so a ranking of metals is the calculation's, and may not hold in real contacts. The 25 electron barriers that were calculated at 0.6 eV or less, with 1.5 eV or more for holes, were 0.5 eV too low on average. About a fifth of the library was added after this comparison: most of its magnets, ordered alloys and semimetals, every crystal of over 24 atoms, and those with Pr, Nd or a noble gas. Eleven electron barriers with those metals, seven of them Cr's, were then 0.77 eV off, or 0.43 without Cr on BN, which was 2.2 eV too low. Three more were stopped unfinished.", "properties": {"electron barrier": {"bar": "missed, with an error in a change of substrate of 0.63 eV, against a bar of 0.40 and 1.31 for predicting no change", "least_change_taken_as_resolved": "0.65 eV"}, "hole barrier": {"bar": "missed, with an error in a change of substrate of 0.80 eV, against a bar of 0.40 and 1.71 for predicting no change", "least_change_taken_as_resolved": "0.8 eV"}}, "failed": {"a barrier's change between two metals on one substrate": "an error of 0.44 eV, against a bar of 0.40 and 0.38 for predicting no change", "work of separation": "an error in a change of 1.04 J/m², against a bar of 0.45 and 0.54 for predicting no change"}}, "known_limit": "Against measurements of liquid metals on crystals with a gap, this method's works of separation did worse than predicting no change. They are those of ideal, clean faces, and can be many times the measured ones, above all on diamond, SiC and nitrides. Our DFT code often warns that a k-mesh, which is shifted off Γ, lacks the crystal's symmetry. For 107 bulk crystals with that warning, the HSE06 gaps were within 0.1 eV of VASP's. Its effect on the slabs is untested.", "warnings": ["Nothing tests how far the two crystals would react in time, or whether this interface could be grown. Other faces, endings or oxygen contents can give very different values."], "caution": "Some of these results are doubtful; see the notes after them.", "substrate": {"formula": "Rb2TeCl6", "space_group": "Fm-3m", "lattice_lengths_A": [10.144, 10.144, 10.144], "face": "(111)", "cells_in_the_ending": 1, "outer_planes_before_relaxing": "RbCl₃, Te at 1.5 Å, RbCl₃ at 2.9 Å", "on_the_relaxed_bare_face": "each element's outermost atom lies at a depth of 0.0 Å for Cl, 0.3 Å for Rb and 1.4 Å for Te", "hse06_gap_eV": 3.07, "r2scan_rvv10_gap_without_spin_orbit_coupling_eV": 2.66, "spin_orbit_coupling_included": true, "bare_ionisation_energy_eV": 6.5, "bare_electron_affinity_eV": 3.42}, "film": {"formula": "Mo2C", "space_group": "Pbcn", "lattice_lengths_A": [4.721, 6.046, 5.207], "face": "(101)", "cells_in_the_ending": 1, "outer_planes_before_relaxing": "Mo, Mo₂C₂ at 1.3 Å, Mo₂ at 1.7 Å, Mo₂C₂ at 3.1 Å (the cut goes through a plane of Mo₂C₂, and leaves it partly filled, with Mo)", "on_the_relaxed_bare_face": "each element's outermost atom lies at a depth of 0.0 Å for Mo and 0.7 Å for C", "note": "The lattice lengths are the unstrained crystal's, and the bare levels the strained film's.", "bare_work_function_eV": 4.03}, "fit": "2 cells of Mo₂C(101) on 2 of Rb₂TeCl₆(111), with [10-1] along [10-1], in 89.1 Å² and 156 atoms; the film is strained by +2.7% and +2.1% in the plane and −1.8% along its normal", "values": {"electron_barrier_eV": 1.14, "hole_barrier_eV": 1.93, "work_of_separation_J_per_m2": 1.64, "shortest_distance_across_A": 2.46, "interface_dipole_eV": -0.54}, "standard_errors": {}, "definitions": {"electron_barrier_eV": "The substrate's conduction edge less the Fermi level.", "hole_barrier_eV": "The Fermi level less the substrate's valence edge.", "work_of_separation_J_per_m2": "The energy to part the interface into two relaxed slabs, with the film still strained.", "shortest_distance_across_A": "The shortest distance between an atom of the substrate and one of the film.", "interface_dipole_eV": "How far joining raises the film's levels against the substrate's, from where a common vacuum level puts them."}, "search": ["the learned potential PET-MAD, with D3's dispersion, relaxed 48 placings of 3 pairs of endings, and has a work of separation of 1.68 J/m² for this one", "Rb₂TeCl₆ ends, before relaxing and in one cell of its face, in RbCl₃, Te at 1.5 Å, RbCl₃ at 2.9 Å", "Mo₂C ends, before relaxing and in one cell of its face, in Mo, Mo₂C₂ at 1.3 Å, Mo₂ at 1.7 Å, Mo₂C₂ at 3.1 Å (the cut goes through a plane of Mo₂C₂, and leaves it partly filled, with Mo)"], "other_endings": ["in the same DFT with Mo₂C ending in Mo₂C₂, Mo₂ at 0.6 Å, Mo₂C₂ at 1.9 Å, Mo₂ at 2.3 Å, which ranks 0.12 J/m² behind: electron barrier 0.82 eV, hole barrier 2.25 eV, dipole +0.05 eV and work of separation 1.42 J/m², with a bare work function of 4.29 eV for Mo₂C and Mo–Cl nearest across (its joined cell's furthest atom, of Cl, moved 2.69 Å; less sure, for a rearranged joined cell and the start of a reaction or of mixing)"], "bonding": "shortest distance across 2.46 Å (Mo–Cl, the film's atom first); contacts within 1.17 times their covalent radii and 0.7 Å of both atoms' shortest: Mo–Cl 11.2 per nm² at 2.46–2.56 Å, Mo–Rb 1.1 per nm² at 4.21 Å", "structure": {"cell_A": [[7.173, 0.0, 0.0], [0.0, 12.424, 0.0], [0.0, 0.0, 50.4]], "symbols": "Cl Cl Cl Rb Te Rb Cl Cl Cl Cl Cl Cl Rb Te Rb Cl Cl Cl Cl Cl Cl Rb Te Rb Cl Cl Cl Cl Cl Cl Rb Te Rb Cl Cl Cl Cl Cl Cl Rb Te Rb Cl Cl Cl Cl Cl Cl Rb Te Rb Cl Cl Cl Cl Cl Cl Rb Te Rb Cl Cl Cl Cl Cl Cl Rb Te Rb Cl Cl Cl Mo C C Mo Mo Mo Mo C C Mo Mo Mo Mo C C Mo Mo Mo Mo C C Mo Mo Mo Mo C C Mo Mo Mo Mo C C Mo Mo Mo Mo C C Mo Mo Mo Mo C C Mo Mo Mo Mo C C Mo Mo Mo Mo C C Mo Mo Mo Mo C C Mo Mo Mo Mo C C Mo Mo Mo Mo C C Mo Mo Mo Mo C C Mo Mo Mo", "substrate_atoms": 72, "positions_from_the_learned_potential_A": [[5.35, 1.06, 7.71], [3.59, 4.11, 7.7], [1.83, 1.06, 7.71], [0.0, 4.14, 7.98], [3.59, 6.21, 9.12], [3.59, 2.07, 10.69], [5.37, 5.18, 10.65], [0.0, 2.05, 10.65], [1.81, 5.18, 10.65], [1.79, 3.11, 13.59], [0.0, 6.21, 13.59], [5.38, 3.11, 13.59], [3.59, 6.21, 13.59], [3.59, 2.07, 15.05], [7.17, 4.14, 16.52], [5.38, 1.03, 16.52], [3.59, 4.14, 16.52], [1.79, 1.03, 16.52], [5.38, 5.18, 19.44], [0.0, 2.07, 19.44], [1.8, 5.18, 19.44], [3.59, 2.07, 19.45], [0.0, 4.14, 20.91], [3.59, 6.21, 22.38], [1.8, 3.1, 22.38], [3.59, 0.0, 22.38], [5.38, 3.1, 22.38], [4.93, 0.77, 26.04], [2.93, 3.95, 26.13], [1.31, 0.69, 25.17], [6.86, 4.09, 25.11], [6.1, 11.89, 27.72], [2.25, 1.17, 28.0], [3.57, 4.41, 29.76], [4.86, 1.16, 29.86], [0.28, 4.64, 30.26], [1.76, 7.27, 7.71], [0.0, 10.32, 7.7], [5.42, 7.28, 7.71], [3.59, 10.35, 7.98], [0.01, 0.0, 9.12], [0.0, 8.28, 10.69], [1.79, 11.4, 10.65], [3.59, 8.27, 10.65], [5.4, 11.4, 10.65], [5.38, 9.32, 13.59], [3.59, 12.42, 13.59], [1.8, 9.32, 13.59], [7.17, 12.42, 13.59], [0.0, 8.28, 15.05], [3.59, 10.35, 16.52], [1.8, 7.25, 16.52], [0.0, 10.36, 16.52], [5.38, 7.25, 16.52], [1.79, 11.39, 19.44], [3.59, 8.28, 19.44], [5.38, 11.39, 19.44], [0.0, 8.28, 19.45], [3.59, 10.35, 20.91], [7.17, 12.42, 22.38], [5.38, 9.32, 22.38], [0.0, 6.22, 22.38], [1.79, 9.32, 22.38], [1.5, 7.14, 25.53], [6.75, 10.16, 26.16], [5.03, 6.88, 25.27], [3.31, 10.25, 25.08], [2.29, 5.93, 27.44], [5.51, 7.67, 28.2], [0.35, 11.06, 30.36], [1.36, 8.04, 29.08], [3.57, 10.45, 29.7], [2.44, 7.53, 42.48], [0.92, 8.88, 42.7], [4.49, 7.44, 42.48], [6.54, 7.51, 42.17], [6.85, 10.36, 42.05], [4.52, 9.15, 41.16], [4.46, 12.13, 41.04], [3.03, 10.64, 40.96], [6.6, 12.13, 40.89], [1.57, 12.16, 40.65], [1.61, 9.13, 40.63], [6.39, 10.59, 39.45], [6.46, 7.52, 39.44], [4.94, 9.03, 39.16], [1.37, 7.5, 39.17], [3.49, 7.45, 38.92], [3.51, 10.58, 38.83], [1.22, 9.07, 37.75], [1.24, 12.17, 37.7], [6.94, 10.6, 37.45], [3.35, 12.18, 37.45], [5.46, 12.16, 37.19], [5.47, 9.07, 37.16], [3.18, 10.6, 36.02], [3.19, 7.49, 36.02], [1.72, 9.06, 35.77], [5.32, 7.49, 35.76], [0.26, 7.48, 35.46], [0.3, 10.63, 35.42], [5.19, 9.07, 34.33], [5.19, 12.23, 34.19], [3.72, 10.65, 34.03], [0.15, 12.13, 33.89], [2.27, 12.28, 33.7], [2.24, 9.09, 33.76], [7.15, 10.34, 32.66], [7.16, 7.62, 32.7], [5.6, 8.97, 32.13], [2.04, 7.5, 32.2], [4.16, 7.48, 32.29], [4.13, 10.39, 32.06], [1.94, 9.26, 31.16], [2.44, 1.32, 42.48], [0.92, 2.67, 42.7], [4.49, 1.23, 42.48], [6.54, 1.3, 42.17], [6.85, 4.15, 42.05], [4.52, 2.93, 41.16], [4.46, 5.91, 41.04], [3.03, 4.43, 40.96], [6.6, 5.92, 40.89], [1.57, 5.94, 40.65], [1.61, 2.91, 40.63], [6.39, 4.38, 39.45], [6.46, 1.3, 39.44], [4.94, 2.82, 39.16], [1.37, 1.29, 39.17], [3.49, 1.24, 38.92], [3.51, 4.37, 38.83], [1.22, 2.86, 37.75], [1.24, 5.96, 37.7], [6.94, 4.39, 37.45], [3.35, 5.96, 37.45], [5.46, 5.94, 37.19], [5.47, 2.85, 37.16], [3.17, 4.38, 36.05], [3.2, 1.25, 35.97], [1.72, 2.83, 35.77], [5.33, 1.25, 35.75], [0.26, 1.25, 35.44], [0.29, 4.4, 35.44], [5.17, 2.87, 34.38], [5.18, 6.02, 34.25], [3.71, 4.44, 34.08], [0.13, 5.92, 33.95], [2.24, 6.05, 33.73], [2.26, 2.87, 33.78], [7.13, 4.2, 32.65], [0.03, 1.46, 32.69], [5.61, 2.84, 32.25], [2.06, 1.31, 32.15], [4.19, 1.33, 32.17], [4.19, 4.31, 32.13], [1.98, 3.16, 31.25]], "relaxed_positions_A": [[5.35, 1.06, 7.71], [3.59, 4.11, 7.7], [1.83, 1.06, 7.71], [0.0, 4.14, 7.98], [3.59, 6.21, 9.12], [3.59, 2.07, 10.69], [5.37, 5.18, 10.65], [0.0, 2.05, 10.65], [1.81, 5.18, 10.65], [1.79, 3.11, 13.59], [0.0, 6.21, 13.59], [5.38, 3.11, 13.59], [3.59, 6.21, 13.59], [3.59, 2.07, 15.05], [7.17, 4.14, 16.52], [5.38, 1.03, 16.52], [3.59, 4.14, 16.52], [1.79, 1.03, 16.52], [5.38, 5.18, 19.44], [0.0, 2.07, 19.44], [1.8, 5.18, 19.44], [3.59, 2.07, 19.45], [0.0, 4.14, 20.91], [3.59, 6.21, 22.38], [1.8, 3.1, 22.38], [3.59, 0.0, 22.38], [5.38, 3.1, 22.38], [4.93, 0.73, 26.05], [2.95, 3.97, 26.06], [1.34, 0.67, 25.17], [6.79, 4.12, 25.14], [6.12, 11.88, 27.72], [2.26, 1.21, 28.01], [3.57, 4.36, 29.64], [4.96, 1.19, 29.76], [0.27, 4.66, 30.2], [1.76, 7.27, 7.71], [0.0, 10.32, 7.7], [5.42, 7.28, 7.71], [3.59, 10.35, 7.98], [0.01, 0.0, 9.12], [0.0, 8.28, 10.69], [1.79, 11.4, 10.65], [3.59, 8.27, 10.65], [5.4, 11.4, 10.65], [5.38, 9.32, 13.59], [3.59, 12.42, 13.59], [1.8, 9.32, 13.59], [7.17, 12.42, 13.59], [0.0, 8.28, 15.05], [3.59, 10.35, 16.52], [1.8, 7.25, 16.52], [0.0, 10.36, 16.52], [5.38, 7.25, 16.52], [1.79, 11.39, 19.44], [3.59, 8.28, 19.44], [5.38, 11.39, 19.44], [0.0, 8.28, 19.45], [3.59, 10.35, 20.91], [7.17, 12.42, 22.38], [5.38, 9.32, 22.38], [0.0, 6.22, 22.38], [1.79, 9.32, 22.38], [1.46, 7.12, 25.47], [6.84, 10.13, 26.2], [5.0, 6.95, 25.29], [3.31, 10.2, 25.13], [2.23, 5.91, 27.37], [5.4, 7.76, 28.3], [0.36, 11.11, 30.31], [1.33, 8.06, 28.97], [3.54, 10.49, 29.61], [2.44, 7.52, 42.45], [0.93, 8.87, 42.68], [4.5, 7.43, 42.45], [6.55, 7.5, 42.14], [6.86, 10.35, 42.03], [4.53, 9.13, 41.14], [4.47, 12.11, 41.02], [3.04, 10.63, 40.93], [6.6, 12.12, 40.86], [1.57, 12.14, 40.62], [1.62, 9.11, 40.61], [6.4, 10.58, 39.43], [6.46, 7.5, 39.41], [4.95, 9.02, 39.14], [1.38, 7.49, 39.15], [3.49, 7.44, 38.9], [3.51, 10.57, 38.81], [1.23, 9.06, 37.72], [1.25, 12.16, 37.68], [6.95, 10.59, 37.43], [3.36, 12.16, 37.43], [5.46, 12.14, 37.17], [5.48, 9.05, 37.13], [3.21, 10.57, 35.99], [3.2, 7.5, 35.98], [1.71, 9.06, 35.74], [5.32, 7.46, 35.72], [0.25, 7.49, 35.4], [0.3, 10.63, 35.38], [5.19, 9.06, 34.28], [5.19, 12.2, 34.14], [3.72, 10.64, 33.99], [0.15, 12.12, 33.87], [2.28, 12.26, 33.62], [2.25, 9.07, 33.73], [7.13, 10.32, 32.63], [7.16, 7.65, 32.69], [5.6, 8.97, 32.05], [2.04, 7.51, 32.15], [4.16, 7.51, 32.31], [4.1, 10.38, 32.02], [1.96, 9.27, 31.1], [2.44, 1.31, 42.45], [0.93, 2.65, 42.68], [4.5, 1.22, 42.45], [6.55, 1.29, 42.14], [6.86, 4.14, 42.03], [4.53, 2.92, 41.14], [4.47, 5.9, 41.02], [3.04, 4.41, 40.93], [6.6, 5.91, 40.86], [1.57, 5.93, 40.62], [1.62, 2.9, 40.61], [6.4, 4.37, 39.43], [6.46, 1.29, 39.41], [4.95, 2.81, 39.14], [1.38, 1.27, 39.15], [3.49, 1.22, 38.9], [3.51, 4.36, 38.81], [1.23, 2.84, 37.72], [1.25, 5.95, 37.68], [6.95, 4.38, 37.43], [3.36, 5.95, 37.43], [5.46, 5.93, 37.17], [5.48, 2.84, 37.13], [3.2, 4.35, 36.02], [3.21, 1.26, 35.97], [1.71, 2.83, 35.74], [5.33, 1.23, 35.71], [0.26, 1.26, 35.38], [0.29, 4.4, 35.39], [5.18, 2.85, 34.3], [5.2, 5.99, 34.2], [3.73, 4.43, 34.03], [0.14, 5.91, 33.91], [2.24, 6.03, 33.65], [2.28, 2.85, 33.73], [7.13, 4.17, 32.62], [0.03, 1.48, 32.69], [5.6, 2.83, 32.17], [2.07, 1.34, 32.11], [4.21, 1.29, 32.17], [4.14, 4.26, 32.08], [1.98, 3.19, 31.19]], "largest_force_eV_per_A": 0.057}, "notes_on_the_results": {"warnings": ["The joined cell has rearranged, moving an atom of Cl in Rb₂TeCl₆ by 2.8 Å, and another search could end elsewhere.", "The crystals have begun to react or mix, and the values include that. These atoms have lost at least half of their shortest bonds to their own crystal, and are bonded to the other: 2 Cl of Rb₂TeCl₆ (from Te to Mo)."]}, "run_times": ["structure search with the learned potential PET-MAD and D3 (156 atoms): 585 s on 16 vCPUs (AMD EPYC).", "r²SCAN+rVV10 potentials and edges of a bulk crystal in our DFT code (9 atoms): 5 s on 16 vCPUs (AMD EPYC).", "HSE06 band edges of a bulk crystal in our DFT code (9 atoms): 7 s on 16 vCPUs (AMD EPYC).", "r²SCAN+rVV10 relaxation of a slab in our DFT code, 5 runs (72 to 156 atoms): 32 to 701 s each on 16 vCPUs (AMD EPYC, Intel Xeon).", "r²SCAN+rVV10 single point of a slab in our DFT code, 2 runs (156 atoms): 226 to 296 s each on 60 vCPUs (AMD EPYC).", "r²SCAN+rVV10 single point of a slab in our DFT code, 3 runs (72 to 84 atoms): 99 to 251 s each on 16 vCPUs (AMD EPYC, Intel Xeon)."]}